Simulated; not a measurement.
{"title": "Ordered monolayers of R–COOH (R = 1H,1H,2H,2H-perfluorodecyl) on bare MgO(100)", "method": "Plane-wave PAW DFT in VASP 6.6.1, at 0 K with no vibrations. rev-vdW-DF2 relaxed the structures, and r²SCAN+rVV10, optB88-vdW and BEEF-vdW are single points on those. The three vdW-DFs use VASP's recommended PAW datasets at 500 eV, and r²SCAN+rVV10 harder ones at 600 eV. The single points have real-space projectors, a dipole correction and on a metal a finer mesh of k-points than the relaxations. Smearing is Gaussian, of 0.15 eV on a metal and otherwise 0.03, and energies are extrapolated to none. At each density, rigid molecules with extended chains were packed from random starts, the learned potential PET-MAD-S with D3 relaxed and varied the best of those, and DFT relaxed the lowest few. The free molecule is the lowest of up to four conformers, with its chain extended. A second search on the potential began from the lowest arrangements of the heads and their protons that it had found with ethyl tails.", "known_errors": "This kind of calculation missed our marks against measured monolayers, each of which was compared at its measured density, or else at the one with the lowest energy per molecule. For 33 layers the change of work function was off by 0.5 to 0.6 eV (69 to 87%, by the functional), mostly too negative, which is about as poor as guessing one value. Only 8 of those were measured from a clean face, and there rev-vdW-DF2 was off by 0.4 eV (56%). The tilts of 22 were off by 23° (109%), mostly too large. The thicknesses of 13 were off by 18%, and the densities of 18 by 19%, both mostly too small. The energies are unchecked. A second, harder search of 55 random layers found a packing over 0.1 eV lower for 3 of them, by up to 0.3 eV (16%). It moved their changes of work function, which depend strongly on the packing, by about 0.14 eV (12%) on average, and by up to 1.6 eV. Finer k-points moved 16 layers' energies by at most 0.02 eV (0.3% on average). The layer is a perfect crystal with at most three molecules in its cell, on a flat face. So small a cell can space the heads unevenly, which overstates a layer's crowding. A real layer has disordered chains, domains and pinholes, and may rebuild the face, as thiolates do on Cu, Ag and Au by binding adatoms. The search started from the stated form of the head, with acidic protons free to move, so another form may be lower. No barrier to forming the layer, or to its falling apart, was calculated. The energies leave out the entropy that a gas loses on binding, and any solvent, so they don't by themselves say which density forms. ", "face": {"name": "bare MgO(100)", "made": "The slab was cut from the bulk crystal, with 3 planes, of which the lowest is held. Its back is bare and relaxed. It keeps the lattice constants of r²SCAN+rVV10, and was relaxed again in each layer's own cell."}, "molecule": {"formula": "C₁₁H₅F₁₇O₂", "smiles": "OC(=O)CCC(F)(F)C(F)(F)C(F)(F)C(F)(F)C(F)(F)C(F)(F)C(F)(F)C(F)(F)F", "R": "1H,1H,2H,2H-perfluorodecyl"}, "equation": "R–COOH → RCOO* + H*", "notation": "* marks what is on the face, and a negative energy is downhill from the clean face and the gas. The H* is on one of the face's anions. A tilt is from the face's normal, and the thickness runs from the clean face's highest atom to each molecule's highest, both other than H, and is averaged over the cell's molecules. The change of work function is that of the vacuum level over the face, against that under the slab. It leaves out band bending.", "layers": [{"molecules_per_nm²": 3.79, "area_per_molecule_Å²": 26.4, "molecules_in_the_cell": 2, "k_points": "3×2", "energy_of_the_equation_per_molecule_eV": {"rev-vdW-DF2": -2.0, "r²SCAN+rVV10": -2.5, "optB88-vdW": -2.64, "BEEF-vdW": -1.98}, "energy_per_area_in_rev-vdW-DF2_eV_per_nm²": -7.6, "change_of_work_function_eV": {"rev-vdW-DF2": 2.83, "r²SCAN+rVV10": 2.93, "optB88-vdW": 2.85, "BEEF-vdW": 2.97}, "tilt_of_each_tail_degrees": [24, 26], "thickness_Å": 15.5, "gauche_bonds_within_the_cell's_tails": 0, "each_molecule's_bonds_to_the_face_Å": ["O–Mg 2.06, O–Mg 2.06", "O–Mg 2.06, O–Mg 2.06"], "packings_relaxed_with_the_potential": 478, "DFT's_other_packings_above_it_eV_per_molecule": [0.01, 0.07]}, {"molecules_per_nm²": 3.25, "area_per_molecule_Å²": 30.8, "molecules_in_the_cell": 2, "k_points": "2×3", "energy_of_the_equation_per_molecule_eV": {"rev-vdW-DF2": -2.05, "r²SCAN+rVV10": -2.41, "optB88-vdW": -2.6, "BEEF-vdW": -2.09}, "energy_per_area_in_rev-vdW-DF2_eV_per_nm²": -6.6, "change_of_work_function_eV": {"rev-vdW-DF2": 2.4, "r²SCAN+rVV10": 2.49, "optB88-vdW": 2.42, "BEEF-vdW": 2.52}, "tilt_of_each_tail_degrees": [31, 34], "thickness_Å": 14.6, "gauche_bonds_within_the_cell's_tails": 0, "each_molecule's_bonds_to_the_face_Å": ["O–Mg 2.07, O–Mg 2.10", "O–Mg 2.07, O–Mg 2.12"], "packings_relaxed_with_the_potential": 435, "DFT's_other_packings_above_it_eV_per_molecule": [0.03, 0.07]}, {"molecules_per_nm²": 2.84, "area_per_molecule_Å²": 35.2, "molecules_in_the_cell": 1, "k_points": "3×3", "energy_of_the_equation_per_molecule_eV": {"rev-vdW-DF2": -1.98, "r²SCAN+rVV10": -2.33, "optB88-vdW": -2.58, "BEEF-vdW": -2.05}, "energy_per_area_in_rev-vdW-DF2_eV_per_nm²": -5.6, "change_of_work_function_eV": {"rev-vdW-DF2": 2.09, "r²SCAN+rVV10": 2.18, "optB88-vdW": 2.11, "BEEF-vdW": 2.19}, "tilt_of_each_tail_degrees": [47], "thickness_Å": 12.7, "gauche_bonds_within_the_cell's_tails": 0, "each_molecule's_bonds_to_the_face_Å": ["O–Mg 2.07, O–Mg 2.12"], "packings_relaxed_with_the_potential": 228, "DFT's_other_packings_above_it_eV_per_molecule": [0.06, 0.08]}], "between_the_densities": {"molecules_per_nm²_with_the_lowest_energy_per_molecule": {"rev-vdW-DF2": 3.25, "r²SCAN+rVV10": 3.79, "optB88-vdW": 3.79, "BEEF-vdW": 3.25}, "one_density_is_within_0.05_eV_of_the_lowest_in_every_method": false, "energy_of_each_added_molecule_eV": {"from 2.84 to 3.25 per nm²": {"rev-vdW-DF2": -2.5, "r²SCAN+rVV10": -3.0, "optB88-vdW": -2.8, "BEEF-vdW": -2.4}, "from 3.25 to 3.79 per nm²": {"rev-vdW-DF2": -1.7, "r²SCAN+rVV10": -3.0, "optB88-vdW": -2.8, "BEEF-vdW": -1.4}}, "note": "An added molecule's energy is a small difference between two layers, which magnifies their errors several times."}, "structure_of_one_layer": {"molecules_per_nm²": 3.25, "cell_Å": [[-8.899, 2.966, 0.0], [-2.966, -5.933, 0.0], [0.0, 0.0, 36.0]], "atoms_Å": ["Mg -2.98 -2.97 1.04 held", "O -7.43 -1.49 1.00 held", "Mg -7.45 -1.51 3.13", "O -3.00 -2.98 3.13", "Mg -2.92 -2.92 5.19", "O -7.47 -1.47 5.20", "Mg -2.98 -0.01 1.04 held", "O -7.43 1.48 1.00 held", "Mg -7.43 1.49 3.15", "O -2.98 0.02 3.18", "Mg -2.98 -0.15 5.43", "O -7.40 1.45 5.26", "Mg -8.92 -0.01 1.04 held", "O -4.47 -1.49 1.00 held", "Mg -4.46 -1.49 3.15", "O -8.92 -0.01 3.12", "Mg -8.92 -0.01 5.21", "O -4.46 -1.49 5.23", "Mg -0.02 -0.01 1.04 held", "O -4.47 1.48 1.00 held", "Mg -4.46 1.48 3.12", "O -0.02 0.01 3.16", "Mg 0.06 -0.10 5.41", "O -4.44 1.38 5.37", "Mg -5.95 -0.01 1.04 held", "O -1.50 -1.49 1.00 held", "Mg -1.49 -1.47 3.14", "O -5.93 0.00 3.14", "Mg -6.01 -0.06 5.21", "O -1.46 -1.51 5.21", "Mg -8.92 -2.97 1.04 held", "O -4.47 -4.46 1.00 held", "Mg -4.47 -4.47 3.12", "O -8.91 -2.99 3.17", "Mg -9.00 -2.88 5.39", "O -4.50 -4.36 5.33", "Mg -5.95 -2.97 1.04 held", "O -10.40 -1.49 1.00 held", "Mg -10.41 -1.50 3.15", "O -5.95 -3.00 3.19", "Mg -5.95 -2.84 5.38", "O -10.44 -1.46 5.26", "O -6.19 -2.84 7.44", "C -7.36 -2.66 7.92", "O -8.42 -3.16 7.39", "C -7.55 -1.77 9.12", "C -6.32 -1.68 10.02", "C -6.37 -0.46 10.92", "F -7.65 -0.24 11.38", "F -6.00 0.69 10.22", "C -5.44 -0.59 12.16", "F -5.94 -1.60 12.94", "F -4.19 -0.97 11.72", "C -5.27 0.69 13.04", "F -4.34 1.51 12.44", "F -6.46 1.36 13.10", "C -4.81 0.38 14.50", "F -5.90 -0.06 15.20", "F -3.86 -0.60 14.47", "C -4.21 1.63 15.24", "F -2.91 1.78 14.85", "F -4.91 2.74 14.88", "C -4.26 1.50 16.80", "F -5.53 1.75 17.22", "F -3.92 0.22 17.16", "C -3.29 2.48 17.55", "F -2.02 2.02 17.44", "F -3.37 3.72 16.97", "C -3.61 2.66 19.07", "F -4.78 3.30 19.27", "F -2.62 3.39 19.63", "F -3.65 1.45 19.69", "H -8.44 -2.09 9.68", "H -7.79 -0.77 8.70", "H -5.40 -1.62 9.42", "H -6.24 -2.58 10.65", "O -5.69 -6.00 7.48", "C -4.57 -5.82 8.05", "O -3.47 -5.61 7.41", "C -4.53 -5.79 9.56", "C -3.23 -5.20 10.12", "C -3.40 -4.83 11.58", "F -3.77 -5.94 12.32", "F -4.41 -3.90 11.71", "C -2.12 -4.23 12.25", "F -1.06 -5.04 11.97", "F -1.88 -3.00 11.68", "C -2.21 -4.06 13.81", "F -3.44 -3.53 14.11", "F -2.10 -5.29 14.39", "C -1.13 -3.13 14.46", "F 0.10 -3.48 13.97", "F -1.40 -1.84 14.11", "C -1.09 -3.21 16.03", "F -2.36 -3.34 16.51", "F -0.37 -4.31 16.40", "C -0.44 -1.95 16.70", "F 0.67 -1.59 15.98", "F -1.33 -0.92 16.66", "C -0.00 -2.18 18.18", "F -0.95 -2.92 18.83", "F 1.18 -2.86 18.20", "C 0.20 -0.86 19.00", "F 0.95 0.02 18.30", "F 0.84 -1.15 20.16", "F -0.98 -0.29 19.30", "H -4.69 -6.82 9.93", "H -5.41 -5.21 9.90", "H -2.95 -4.28 9.58", "H -2.39 -5.91 10.02", "H -4.29 -4.58 6.28", "H -4.62 1.63 6.33"]}, "run_times": ["rev-vdW-DF2 relaxation of a molecule in VASP, with the learned potential PET-MAD-S choosing the steps, 2 runs (35 atoms): 858 to 1,319 s each on 32 vCPUs (AMD EPYC).", "single points of a molecule in VASP, in rev-vdW-DF2, optB88-vdW, BEEF-vdW (35 atoms): 770 s on 32 vCPUs (Intel Xeon).", "single points of a molecule in VASP, in r²SCAN+rVV10 (35 atoms): 726 s on 32 vCPUs (AMD EPYC).", "search over packings with the learned potential PET-MAD-S and D3, 12 runs (58 to 112 atoms): 437 to 1,056 s each on 32 vCPUs (AMD EPYC, Intel Xeon).", "rev-vdW-DF2 relaxation in VASP, with the learned potential PET-MAD-S choosing the steps, 9 runs (59 to 112 atoms): 238 to 1,165 s each on 32 vCPUs (AMD EPYC, Intel Xeon).", "rev-vdW-DF2 relaxation in VASP, with the learned potential PET-MAD-S choosing the steps, 8 runs (24 to 42 atoms): 169 to 414 s each on 16 vCPUs (AMD EPYC, Intel Xeon).", "single points in VASP, in rev-vdW-DF2, optB88-vdW, BEEF-vdW, 3 runs (59 to 112 atoms): 275 to 626 s each on 32 vCPUs (AMD EPYC).", "single points in VASP, in r²SCAN+rVV10, 6 runs (24 to 112 atoms): 188 to 747 s each on 32 vCPUs (AMD EPYC, Intel Xeon).", "single points in VASP, in rev-vdW-DF2, with spin, 3 runs (59 to 112 atoms): 277 to 565 s each on 32 vCPUs (AMD EPYC).", "single points in VASP, in rev-vdW-DF2, optB88-vdW, BEEF-vdW, 3 runs (24 to 42 atoms): 595 to 1,028 s each on 16 vCPUs (AMD EPYC).", "search over packings with the learned potential PET-MAD-S and D3, 6 runs (35 to 59 atoms): 158 to 406 s each on 16 vCPUs (AMD EPYC, Intel Xeon)."]}